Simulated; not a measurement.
{"material": "F-43m GaAs(111)B on P4₁2₁2 TeO₂(100)", "family": "junctions of semiconductors and insulators", "design": {"substrate": "TeO2", "film": "GaAs", "fit": 1}, "method": "One abrupt interface between two stoichiometric slabs in vacuum, at 0 K, with the film strained to the substrate. Indices are on the axes of each space group's standard setting. Each crystal was relaxed beforehand in r²SCAN+rVV10 in VASP. The learned potential PET-MAD ranked its faces and endings, and with D3 chose the arrangement, and but for magnetic metals and some other magnets set the film's thinning and inner displacements and each slab's far face, which DFT holds as they are. r²SCAN+rVV10 in our DFT code (PAW, 480 eV, dipole correction) relaxed up to 6 Å on each side of the interface, and the same atoms of each slab alone, for up to three pairs of endings. The values are those of the pair with the highest work of separation less the cost of its two cuts, which is the potential's less what the bare slabs gain in DFT. Band edges are those of the unstrained bulk crystals in HSE06, plus any spin–orbit shift from r²SCAN in VASP, lined up by the atoms' potentials in each slab's middle, and followed to the interface along any field there.", "check_against_measurements": {"summary": "The valence offsets were compared with published measurements on 103 pairs, whatever face was measured, and the conduction offsets on 40, many of them derived from measured gaps. They were 0.91 and 0.93 eV off (root mean square). Half of the valence offsets were within 0.38 eV, but 19 missed by over 1 eV, and the worst by 3.9 eV. Sorted afterwards, those with a face that is said to be made neutral by a partly filled plane, or with a warning of a field, did no better than predicting no change, and those with a gap of over 6 eV were about 1.2 eV off. The work and the dipole are unchecked. About a fifth of the library was added after this comparison: most of its magnets, ordered alloys and semimetals, every crystal of over 24 atoms, and those with Pr, Nd or a noble gas.", "properties": {"valence offset": {"bar": "missed, with a mean error in a change of 0.92 eV, against a bar of 0.35 and 1.76 for predicting no change", "least_change_taken_as_resolved": "0.95 eV"}, "conduction offset": {"bar": "missed, with a mean error in a change of 0.70 eV, against a bar of 0.35 and 1.42 for predicting no change", "least_change_taken_as_resolved": "0.95 eV"}}}, "known_limit": "Our DFT code often warns that a k-mesh, which is shifted off Γ, lacks the crystal's symmetry. For 107 bulk crystals with that warning, the HSE06 gaps were within 0.1 eV of VASP's. Its effect on the slabs is untested.", "warnings": ["Nothing tests how far the two crystals would react in time, or whether this interface could be grown. Other faces, endings or oxygen contents can give very different values."], "caution": "Some of these results are doubtful; see the notes after them.", "substrate": {"formula": "TeO2", "space_group": "P4_12_12", "lattice_lengths_A": [4.776, 4.776, 7.6], "face": "(100)", "cells_in_the_ending": 1, "outer_planes_before_relaxing": "Te, O at 0.5 Å, O₂ at 1.1 Å, O at 1.6 Å (the cut goes through a plane of Te₂, and leaves it partly filled, with Te)", "on_the_relaxed_bare_face": "each element's outermost atom lies at a depth of 0.0 Å for Te and 0.2 Å for O", "hse06_gap_eV": 4.13, "r2scan_rvv10_gap_without_spin_orbit_coupling_eV": 3.46, "spin_orbit_coupling_included": true, "bare_ionisation_energy_eV": 6.53, "bare_electron_affinity_eV": 2.41}, "film": {"formula": "GaAs", "space_group": "F-43m", "lattice_lengths_A": [5.65, 5.65, 5.65], "face": "(111)B", "cells_in_the_ending": 4, "outer_planes_before_relaxing": "Ga, As₄ at 2.4 Å", "on_the_relaxed_bare_face": "each element's outermost atom lies at a depth of 0.0 Å for Ga and 0.9 Å for As", "note": "The lattice lengths are the unstrained crystal's, and the bare levels the strained film's.", "hse06_gap_eV": 1.31, "r2scan_rvv10_gap_without_spin_orbit_coupling_eV": 1.02, "spin_orbit_coupling_included": true, "bare_ionisation_energy_eV": 4.94, "bare_electron_affinity_eV": 3.63}, "fit": "8 cells of GaAs(111)B on 3 of TeO₂(100), with [10-1] along [001], in 108.9 Å² and 256 atoms; the film is strained by +3.5% and −4.9% in the plane and +0.4% along its normal", "values": {"valence_offset_eV": 2.51, "conduction_offset_eV": -0.31, "work_of_separation_J_per_m2": 0.95, "shortest_distance_across_A": 1.82, "interface_dipole_eV": 0.92, "alignment": "straddling (type I), with the lower conduction edge in GaAs and the higher valence edge in GaAs"}, "standard_errors": {}, "definitions": {"valence_offset_eV": "The film's valence edge less the substrate's.", "conduction_offset_eV": "The film's conduction edge less the substrate's.", "work_of_separation_J_per_m2": "The energy to part the interface into two relaxed slabs, with the film still strained.", "shortest_distance_across_A": "The shortest distance between an atom of the substrate and one of the film.", "interface_dipole_eV": "How far joining raises the film's levels against the substrate's, from where a common vacuum level puts them."}, "search": ["the learned potential PET-MAD, with D3's dispersion, relaxed 32 placings of 2 pairs of endings, and has a work of separation of 0.98 J/m² for this one", "TeO₂ ends, before relaxing and in one cell of its face, in Te, O at 0.5 Å, O₂ at 1.1 Å, O at 1.6 Å (the cut goes through a plane of Te₂, and leaves it partly filled, with Te)", "GaAs(111)B is made neutral by a partly filled outer plane, and ends, before relaxing and in 4 cells of its face, in Ga, As₄ at 2.4 Å"], "other_endings": ["in the same DFT with GaAs ending in As₃, Ga₄ at 0.8 Å, which ranks 0.93 J/m² behind: valence offset +0.78 eV, conduction offset −2.04 eV, dipole +0.06 eV and work of separation 0.20 J/m², with a bare ionisation energy of 5.81 eV for GaAs and As–O nearest across (its joined cell's furthest atom, of Ga, moved 0.74 Å; less sure, for a field in a slab and states deep in a bare slab's gap)"], "bonding": "shortest distance across 1.82 Å (Ga–O, the film's atom first); contacts within 1.17 times their covalent radii and 0.7 Å of both atoms' shortest: Ga–O 4.6 per nm² at 1.82–1.92 Å, As–Te 3.7 per nm² at 2.74–2.98 Å", "structure": {"cell_A": [[0.0, 7.6, 0.0], [-14.328, 0.0, 0.0], [0.0, 0.0, 56.0]], "symbols": "Te O O O O Te Te O O O O Te Te O O O O Te Te O O O O Te Te O O O O Te Te O O O O Te Te O O O O Te Te O O O O Te Te O O O O Te Te O O O O Te Te O O O O Te Te O O O O Te Te O O O O Te Te O O O O Te Te O O O O Te Te O O O O Te Te O O O O Te Te O O O O Te Te O O O O Te Te O O O O Te Te O O O O Te Te O O O O Te Te O O O O Te Te O O O O Te Ga Ga Ga As As As As Ga Ga Ga Ga As As As As Ga Ga Ga Ga As As As As Ga Ga Ga Ga As As As As Ga Ga Ga Ga As As As As Ga Ga Ga Ga As As As As Ga Ga Ga Ga As As As As Ga Ga Ga Ga As As As As Ga Ga Ga Ga As As As As Ga Ga Ga Ga As As As As Ga Ga Ga Ga As As As As Ga Ga Ga Ga As As As As Ga Ga Ga Ga As As As As Ga Ga Ga Ga As As As As Ga", "substrate_atoms": 144, "positions_from_the_learned_potential_A": [[-4.88, 7.51, 7.48], [-6.37, 6.4, 7.65], [-7.9, 4.14, 8.45], [-5.49, 1.51, 8.21], [-8.67, 6.99, 9.03], [-7.31, 5.55, 9.43], [-7.08, 2.03, 9.69], [-5.93, 3.41, 10.27], [-8.83, 5.25, 10.87], [-6.43, 0.58, 10.77], [-8.31, 2.41, 11.33], [-9.44, 3.82, 11.93], [-4.91, 0.01, 12.1], [-6.03, 6.19, 12.65], [-7.82, 4.29, 13.2], [-5.43, 1.41, 13.27], [-8.4, 7.11, 13.77], [-7.27, 5.7, 14.32], [-7.05, 1.9, 14.54], [-5.93, 3.31, 15.08], [-8.9, 5.21, 15.58], [-6.51, 0.49, 15.66], [-8.32, 2.39, 16.16], [-9.44, 3.8, 16.71], [-4.88, 0.0, 16.93], [-6.01, 6.19, 17.47], [-7.82, 4.29, 17.97], [-5.43, 1.41, 18.05], [-8.4, 7.11, 18.55], [-7.27, 5.7, 19.09], [-7.05, 1.9, 19.31], [-5.93, 3.31, 19.86], [-8.9, 5.21, 20.36], [-6.51, 0.49, 20.44], [-8.29, 2.4, 20.99], [-9.46, 3.81, 21.5], [-4.88, 7.53, 21.63], [-5.94, 6.13, 22.27], [-7.88, 4.32, 22.81], [-5.45, 1.4, 22.73], [-8.26, 7.27, 23.24], [-7.39, 5.76, 23.94], [-6.77, 1.98, 24.14], [-5.57, 3.46, 24.22], [-9.04, 5.5, 25.1], [-5.94, 0.8, 25.39], [-7.59, 3.26, 25.8], [-9.19, 4.07, 26.43], [-0.1, 7.51, 7.48], [-1.59, 6.4, 7.65], [-3.12, 4.14, 8.45], [-0.72, 1.51, 8.21], [-3.89, 6.99, 9.03], [-2.53, 5.55, 9.43], [-2.3, 2.03, 9.69], [-1.15, 3.41, 10.27], [-4.05, 5.25, 10.87], [-1.66, 0.58, 10.77], [-3.53, 2.41, 11.33], [-4.66, 3.82, 11.93], [-0.13, 0.01, 12.1], [-1.26, 6.19, 12.65], [-3.04, 4.29, 13.2], [-0.66, 1.41, 13.27], [-3.62, 7.11, 13.77], [-2.5, 5.7, 14.32], [-2.28, 1.9, 14.54], [-1.16, 3.31, 15.08], [-4.12, 5.21, 15.58], [-1.73, 0.49, 15.66], [-3.54, 2.39, 16.16], [-4.67, 3.8, 16.71], [-0.11, 0.0, 16.93], [-1.23, 6.19, 17.47], [-3.04, 4.29, 17.97], [-0.66, 1.41, 18.05], [-3.62, 7.11, 18.55], [-2.5, 5.7, 19.09], [-2.28, 1.9, 19.31], [-1.16, 3.31, 19.86], [-4.12, 5.21, 20.36], [-1.73, 0.49, 20.44], [-3.47, 2.43, 21.01], [-4.69, 3.8, 21.5], [-0.18, 7.53, 21.83], [-1.27, 6.04, 22.18], [-3.15, 4.36, 22.97], [-0.9, 1.11, 23.21], [-3.56, 7.2, 23.26], [-2.5, 5.8, 23.98], [-2.49, 1.89, 24.14], [-1.3, 3.19, 24.91], [-3.8, 5.5, 25.57], [-2.65, 0.61, 25.55], [-3.93, 2.75, 26.11], [-5.12, 4.25, 26.16], [-9.65, 7.51, 7.48], [-11.15, 6.4, 7.65], [-12.68, 4.14, 8.45], [-10.27, 1.51, 8.21], [-13.44, 6.99, 9.03], [-12.09, 5.55, 9.43], [-11.85, 2.03, 9.69], [-10.7, 3.41, 10.27], [-13.6, 5.25, 10.87], [-11.21, 0.58, 10.77], [-13.09, 2.41, 11.33], [-14.21, 3.82, 11.93], [-9.68, 0.01, 12.1], [-10.81, 6.19, 12.65], [-12.6, 4.29, 13.2], [-10.21, 1.41, 13.27], [-13.17, 7.11, 13.77], [-12.05, 5.7, 14.32], [-11.83, 1.9, 14.54], [-10.71, 3.31, 15.08], [-13.67, 5.21, 15.58], [-11.28, 0.49, 15.66], [-13.1, 2.39, 16.16], [-14.22, 3.8, 16.71], [-9.66, 0.0, 16.93], [-10.78, 6.19, 17.47], [-12.6, 4.29, 17.97], [-10.21, 1.41, 18.05], [-13.17, 7.11, 18.55], [-12.05, 5.7, 19.09], [-11.83, 1.9, 19.31], [-10.71, 3.31, 19.86], [-13.67, 5.21, 20.36], [-11.28, 0.49, 20.44], [-13.12, 2.34, 20.97], [-14.23, 3.79, 21.48], [-9.63, 7.57, 21.65], [-10.7, 6.18, 22.3], [-12.54, 4.24, 22.67], [-10.17, 1.42, 22.82], [-13.21, 6.96, 23.36], [-12.07, 5.55, 23.95], [-11.75, 1.86, 23.92], [-10.84, 3.32, 24.63], [-13.58, 4.91, 25.16], [-11.19, 0.58, 25.27], [-13.3, 2.03, 25.81], [-14.31, 3.61, 26.4], [-6.87, 0.27, 48.51], [-3.59, 2.04, 48.52], [-6.87, 3.81, 48.51], [-4.51, 4.26, 48.42], [-1.28, 5.84, 48.44], [-4.5, 7.42, 48.42], [-1.06, 2.05, 48.36], [-1.09, 5.85, 45.95], [-4.67, 3.96, 45.95], [-1.09, 2.05, 45.87], [-4.67, 0.13, 45.95], [-5.93, 5.85, 45.07], [-2.35, 0.14, 45.07], [-5.91, 2.05, 45.09], [-2.35, 3.96, 45.08], [-2.38, 0.15, 42.64], [-5.96, 5.85, 42.64], [-2.38, 3.95, 42.64], [-5.96, 2.05, 42.64], [-7.21, 0.15, 41.81], [-3.62, 2.05, 41.81], [-7.21, 3.95, 41.81], [-3.62, 5.85, 41.81], [-3.58, 2.05, 39.36], [-7.16, 0.15, 39.36], [-3.58, 5.85, 39.36], [-7.16, 3.95, 39.36], [-1.24, 5.85, 38.53], [-4.82, 3.95, 38.53], [-1.24, 2.05, 38.53], [-4.82, 0.15, 38.53], [-4.77, 3.95, 36.09], [-1.19, 5.85, 36.09], [-4.77, 0.15, 36.09], [-1.19, 2.05, 36.09], [-2.43, 0.15, 35.26], [-6.01, 5.85, 35.26], [-2.43, 3.95, 35.26], [-6.01, 2.05, 35.26], [-5.96, 5.85, 32.81], [-2.38, 0.15, 32.81], [-5.96, 2.05, 32.81], [-2.38, 3.95, 32.81], [-3.63, 2.05, 32.0], [-7.22, 0.14, 31.87], [-3.63, 5.87, 31.97], [-7.23, 3.95, 32.05], [-7.27, 0.19, 29.31], [-3.57, 2.08, 29.55], [-7.29, 3.85, 29.64], [-3.52, 5.87, 29.49], [-4.91, 3.98, 28.89], [-1.29, 5.79, 28.5], [-4.83, 0.19, 28.64], [-1.29, 2.09, 28.65], [-4.35, 0.9, 26.39], [-14.03, 4.07, 48.51], [-10.75, 5.84, 48.52], [-14.04, 0.01, 48.51], [-11.67, 0.46, 48.42], [-8.44, 2.04, 48.44], [-11.67, 3.62, 48.42], [-8.23, 5.85, 48.36], [-8.25, 2.05, 45.95], [-11.83, 0.16, 45.95], [-8.26, 5.85, 45.87], [-11.83, 3.93, 45.95], [-13.09, 2.05, 45.07], [-9.51, 3.94, 45.07], [-13.08, 5.85, 45.09], [-9.51, 0.16, 45.08], [-9.55, 3.95, 42.64], [-13.13, 2.05, 42.64], [-9.55, 0.15, 42.64], [-13.13, 5.85, 42.64], [-0.04, 3.95, 41.81], [-10.79, 5.85, 41.81], [-0.04, 0.15, 41.81], [-10.79, 2.05, 41.81], [-10.74, 5.85, 39.36], [-14.32, 3.95, 39.36], [-10.74, 2.05, 39.36], [-14.32, 0.15, 39.36], [-8.4, 2.05, 38.53], [-11.98, 0.15, 38.53], [-8.4, 5.85, 38.53], [-11.98, 3.95, 38.53], [-11.93, 0.15, 36.09], [-8.35, 2.05, 36.09], [-11.93, 3.95, 36.09], [-8.35, 5.85, 36.09], [-9.59, 3.95, 35.26], [-13.18, 2.05, 35.26], [-9.59, 0.15, 35.26], [-13.18, 5.85, 35.26], [-13.13, 2.05, 32.81], [-9.55, 3.95, 32.81], [-13.13, 5.85, 32.81], [-9.55, 0.15, 32.81], [-10.8, 5.85, 31.93], [-0.06, 3.96, 32.07], [-10.81, 2.06, 32.05], [-0.06, 0.15, 31.99], [-0.16, 3.98, 29.68], [-10.82, 5.71, 29.43], [-0.26, 0.11, 29.54], [-10.82, 2.12, 29.63], [-12.13, 0.15, 28.95], [-8.6, 2.09, 28.6], [-12.19, 3.88, 28.61], [-8.47, 5.7, 28.58], [-12.18, 0.9, 26.76]], "relaxed_positions_A": [[-4.88, 7.51, 7.48], [-6.37, 6.4, 7.65], [-7.9, 4.14, 8.45], [-5.49, 1.51, 8.21], [-8.67, 6.99, 9.03], [-7.31, 5.55, 9.43], [-7.08, 2.03, 9.69], [-5.93, 3.41, 10.27], [-8.83, 5.25, 10.87], [-6.43, 0.58, 10.77], [-8.31, 2.41, 11.33], [-9.44, 3.82, 11.93], [-4.91, 0.01, 12.1], [-6.03, 6.19, 12.65], [-7.82, 4.29, 13.2], [-5.43, 1.41, 13.27], [-8.4, 7.11, 13.77], [-7.27, 5.7, 14.32], [-7.05, 1.9, 14.54], [-5.93, 3.31, 15.08], [-8.9, 5.21, 15.58], [-6.51, 0.49, 15.66], [-8.32, 2.39, 16.16], [-9.44, 3.8, 16.71], [-4.88, 0.0, 16.93], [-6.01, 6.19, 17.47], [-7.82, 4.29, 17.97], [-5.43, 1.41, 18.05], [-8.4, 7.11, 18.55], [-7.27, 5.7, 19.09], [-7.05, 1.9, 19.31], [-5.93, 3.31, 19.86], [-8.9, 5.21, 20.36], [-6.51, 0.49, 20.44], [-8.29, 2.41, 20.97], [-9.45, 3.81, 21.5], [-4.89, 7.53, 21.64], [-5.96, 6.12, 22.23], [-7.9, 4.32, 22.82], [-5.46, 1.38, 22.74], [-8.27, 7.24, 23.24], [-7.37, 5.75, 23.93], [-6.78, 1.97, 24.16], [-5.6, 3.44, 24.2], [-8.92, 5.46, 25.16], [-5.96, 0.79, 25.39], [-7.53, 3.18, 25.88], [-9.11, 4.02, 26.5], [-0.1, 7.51, 7.48], [-1.59, 6.4, 7.65], [-3.12, 4.14, 8.45], [-0.72, 1.51, 8.21], [-3.89, 6.99, 9.03], [-2.53, 5.55, 9.43], [-2.3, 2.03, 9.69], [-1.15, 3.41, 10.27], [-4.05, 5.25, 10.87], [-1.66, 0.58, 10.77], [-3.53, 2.41, 11.33], [-4.66, 3.82, 11.93], [-0.13, 0.01, 12.1], [-1.26, 6.19, 12.65], [-3.04, 4.29, 13.2], [-0.66, 1.41, 13.27], [-3.62, 7.11, 13.77], [-2.5, 5.7, 14.32], [-2.28, 1.9, 14.54], [-1.16, 3.31, 15.08], [-4.12, 5.21, 15.58], [-1.73, 0.49, 15.66], [-3.54, 2.39, 16.16], [-4.67, 3.8, 16.71], [-0.11, 0.0, 16.93], [-1.23, 6.19, 17.47], [-3.04, 4.29, 17.97], [-0.66, 1.41, 18.05], [-3.62, 7.11, 18.55], [-2.5, 5.7, 19.09], [-2.28, 1.9, 19.31], [-1.16, 3.31, 19.86], [-4.12, 5.21, 20.36], [-1.73, 0.49, 20.44], [-3.49, 2.44, 20.99], [-4.69, 3.81, 21.5], [-0.18, 7.5, 21.86], [-1.27, 6.03, 22.18], [-3.16, 4.33, 22.96], [-0.92, 1.08, 23.22], [-3.57, 7.16, 23.26], [-2.51, 5.76, 23.98], [-2.51, 1.85, 24.13], [-1.34, 3.16, 24.9], [-3.79, 5.47, 25.55], [-2.67, 0.61, 25.55], [-3.99, 2.75, 26.1], [-5.14, 4.27, 26.17], [-9.65, 7.51, 7.48], [-11.15, 6.4, 7.65], [-12.68, 4.14, 8.45], [-10.27, 1.51, 8.21], [-13.44, 6.99, 9.03], [-12.09, 5.55, 9.43], [-11.85, 2.03, 9.69], [-10.7, 3.41, 10.27], [-13.6, 5.25, 10.87], [-11.21, 0.58, 10.77], [-13.09, 2.41, 11.33], [-14.21, 3.82, 11.93], [-9.68, 0.01, 12.1], [-10.81, 6.19, 12.65], [-12.6, 4.29, 13.2], [-10.21, 1.41, 13.27], [-13.17, 7.11, 13.77], [-12.05, 5.7, 14.32], [-11.83, 1.9, 14.54], [-10.71, 3.31, 15.08], [-13.67, 5.21, 15.58], [-11.28, 0.49, 15.66], [-13.1, 2.39, 16.16], [-14.22, 3.8, 16.71], [-9.66, 0.0, 16.93], [-10.78, 6.19, 17.47], [-12.6, 4.29, 17.97], [-10.21, 1.41, 18.05], [-13.17, 7.11, 18.55], [-12.05, 5.7, 19.09], [-11.83, 1.9, 19.31], [-10.71, 3.31, 19.86], [-13.67, 5.21, 20.36], [-11.28, 0.49, 20.44], [-13.13, 2.34, 20.94], [-14.22, 3.79, 21.47], [-9.62, 7.55, 21.67], [-10.69, 6.17, 22.29], [-12.54, 4.23, 22.62], [-10.18, 1.41, 22.81], [-13.23, 6.92, 23.37], [-12.08, 5.48, 23.96], [-11.76, 1.85, 23.89], [-10.9, 3.34, 24.56], [-13.58, 4.82, 25.1], [-11.18, 0.62, 25.26], [-13.35, 2.0, 25.8], [-14.35, 3.56, 26.39], [-6.87, 0.27, 48.51], [-3.59, 2.03, 48.53], [-6.88, 3.8, 48.51], [-4.51, 4.25, 48.43], [-1.28, 5.83, 48.45], [-4.51, 7.42, 48.43], [-1.06, 2.04, 48.37], [-1.09, 5.84, 45.96], [-4.67, 3.95, 45.96], [-1.1, 2.04, 45.87], [-4.67, 0.12, 45.96], [-5.93, 5.84, 45.07], [-2.35, 0.13, 45.08], [-5.92, 2.04, 45.1], [-2.35, 3.95, 45.08], [-2.39, 0.14, 42.64], [-5.97, 5.84, 42.64], [-2.39, 3.94, 42.64], [-5.97, 2.04, 42.64], [-7.21, 0.14, 41.82], [-3.63, 2.04, 41.82], [-7.21, 3.94, 41.82], [-3.63, 5.84, 41.82], [-3.58, 2.04, 39.37], [-7.16, 0.14, 39.37], [-3.58, 5.84, 39.37], [-7.16, 3.94, 39.37], [-1.24, 5.84, 38.54], [-4.82, 3.94, 38.54], [-1.24, 2.04, 38.54], [-4.82, 0.14, 38.54], [-4.77, 3.94, 36.09], [-1.19, 5.84, 36.09], [-4.77, 0.14, 36.09], [-1.19, 2.04, 36.09], [-2.43, 0.14, 35.26], [-6.01, 5.84, 35.26], [-2.43, 3.94, 35.26], [-6.01, 2.04, 35.26], [-5.97, 5.84, 32.82], [-2.39, 0.14, 32.82], [-5.97, 2.04, 32.82], [-2.39, 3.94, 32.82], [-3.64, 2.04, 31.99], [-7.22, 0.13, 31.86], [-3.64, 5.85, 31.97], [-7.23, 3.94, 32.07], [-7.24, 0.18, 29.31], [-3.57, 2.07, 29.55], [-7.27, 3.83, 29.68], [-3.51, 5.84, 29.51], [-4.92, 3.97, 28.88], [-1.3, 5.78, 28.48], [-4.82, 0.16, 28.64], [-1.3, 2.07, 28.63], [-4.37, 0.9, 26.4], [-14.04, 4.07, 48.51], [-10.76, 5.83, 48.53], [-14.04, 0.0, 48.51], [-11.67, 0.45, 48.43], [-8.45, 2.03, 48.45], [-11.67, 3.62, 48.43], [-8.23, 5.84, 48.37], [-8.25, 2.04, 45.96], [-11.84, 0.15, 45.96], [-8.26, 5.84, 45.87], [-11.84, 3.92, 45.96], [-13.09, 2.04, 45.07], [-9.51, 3.93, 45.08], [-13.08, 5.84, 45.1], [-9.51, 0.15, 45.08], [-9.55, 3.94, 42.64], [-13.13, 2.04, 42.64], [-9.55, 0.14, 42.64], [-13.13, 5.84, 42.64], [-0.04, 3.94, 41.82], [-10.79, 5.84, 41.82], [-0.04, 0.14, 41.82], [-10.79, 2.04, 41.82], [-10.74, 5.84, 39.37], [-14.32, 3.94, 39.37], [-10.74, 2.04, 39.37], [-14.32, 0.14, 39.37], [-8.4, 2.04, 38.54], [-11.98, 0.14, 38.54], [-8.4, 5.84, 38.54], [-11.98, 3.94, 38.54], [-11.94, 0.14, 36.09], [-8.36, 2.04, 36.09], [-11.94, 3.94, 36.09], [-8.36, 5.84, 36.09], [-9.6, 3.94, 35.26], [-13.18, 2.04, 35.26], [-9.6, 0.14, 35.26], [-13.18, 5.84, 35.26], [-13.13, 2.04, 32.82], [-9.55, 3.94, 32.82], [-13.13, 5.84, 32.82], [-9.55, 0.14, 32.82], [-10.81, 5.83, 31.93], [-0.07, 3.95, 32.07], [-10.82, 2.05, 32.05], [-0.07, 0.14, 31.99], [-0.18, 3.97, 29.68], [-10.86, 5.67, 29.45], [-0.27, 0.09, 29.54], [-10.87, 2.1, 29.63], [-12.14, 0.11, 28.93], [-8.61, 2.08, 28.65], [-12.23, 3.85, 28.6], [-8.49, 5.67, 28.63], [-12.21, 0.88, 26.74]], "largest_force_eV_per_A": 0.06}, "notes_on_the_results": {"warnings": ["TeO₂'s bare levels, and so the dipole, are those of its partly filled plane, and may be far from a real surface's. So may the line-up, where the crystals hardly bond.", "Alone, the slab of GaAs has states deep in its gap, as a face that isn't fully reconstructed does. Its bare levels, the dipole and the work may therefore be far from a real surface's, and so may the line-up where the crystals hardly bond.", "The joined cell has rearranged, moving an atom of Ga in GaAs by 4.6 Å, and another search could end elsewhere.", "The crystals have begun to react or mix, and the values include that. These atoms have lost at least half of their shortest bonds to their own crystal, and are bonded to the other: 2 O of TeO₂ (from Te to Ga).", "Alone, the slab of GaAs has rearranged, moving an atom of Ga by 2.5 Å. Its bare levels are that slab's, and the work is measured against it."]}, "run_times": ["structure search with the learned potential PET-MAD and D3 (256 atoms): 809 s on 16 vCPUs (AMD EPYC).", "r²SCAN+rVV10 potentials and edges of a bulk crystal in our DFT code, 2 runs (2 to 12 atoms): 5 to 9 s each on 16 vCPUs (AMD EPYC, Intel Xeon).", "HSE06 band edges of a bulk crystal in our DFT code, 2 runs (2 to 12 atoms): 10 to 11 s each on 16 vCPUs (AMD EPYC, Intel Xeon).", "r²SCAN+rVV10 relaxation of a slab in our DFT code, 5 runs (112 to 256 atoms): 133 to 1,196 s each on 16 vCPUs (AMD EPYC, Intel Xeon).", "r²SCAN+rVV10 single point of a slab in our DFT code, 2 runs (256 atoms): 264 to 277 s each on 60 vCPUs (AMD EPYC).", "r²SCAN+rVV10 single point of a slab in our DFT code, 3 runs (112 to 144 atoms): 95 to 139 s each on 16 vCPUs (AMD EPYC)."]}